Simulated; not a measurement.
{"material": "Pnma SrCaSn(100) on R-3m Sr₃P₂O₈(0001)", "family": "junctions of semiconductors and insulators", "design": {"substrate": "Sr3P2O8", "film": "SrCaSn", "fit": 1}, "method": "One abrupt interface between two stoichiometric slabs in vacuum, at 0 K, with the film strained to the substrate. Indices are on the axes of each space group's standard setting. Each crystal was relaxed beforehand in r²SCAN+rVV10 in VASP. The learned potential PET-MAD ranked its faces and endings, and with D3 chose the arrangement, and but for magnetic metals and some other magnets set the film's thinning and inner displacements and each slab's far face, which DFT holds as they are. r²SCAN+rVV10 in our DFT code (PAW, 480 eV, dipole correction) relaxed up to 6 Å on each side of the interface, and the same atoms of each slab alone, for up to three pairs of endings. The values are those of the pair with the highest work of separation less the cost of its two cuts, which is the potential's less what the bare slabs gain in DFT. Band edges are those of the unstrained bulk crystals in HSE06, plus any spin–orbit shift from r²SCAN in VASP, lined up by the atoms' potentials in each slab's middle, and followed to the interface along any field there.", "check_against_measurements": {"summary": "The valence offsets were compared with published measurements on 103 pairs, whatever face was measured, and the conduction offsets on 40, many of them derived from measured gaps. They were 0.91 and 0.93 eV off (root mean square). Half of the valence offsets were within 0.38 eV, but 19 missed by over 1 eV, and the worst by 3.9 eV. Sorted afterwards, those with a face that is said to be made neutral by a partly filled plane, or with a warning of a field, did no better than predicting no change, and those with a gap of over 6 eV were about 1.2 eV off. The work and the dipole are unchecked. About a fifth of the library was added after this comparison: most of its magnets, ordered alloys and semimetals, every crystal of over 24 atoms, and those with Pr, Nd or a noble gas.", "properties": {"valence offset": {"bar": "missed, with a mean error in a change of 0.92 eV, against a bar of 0.35 and 1.76 for predicting no change", "least_change_taken_as_resolved": "0.95 eV"}, "conduction offset": {"bar": "missed, with a mean error in a change of 0.70 eV, against a bar of 0.35 and 1.42 for predicting no change", "least_change_taken_as_resolved": "0.95 eV"}}}, "known_limit": "Our DFT code often warns that a k-mesh, which is shifted off Γ, lacks the crystal's symmetry. For 107 bulk crystals with that warning, the HSE06 gaps were within 0.1 eV of VASP's. Its effect on the slabs is untested.", "warnings": ["Nothing tests how far the two crystals would react in time, or whether this interface could be grown. Other faces, endings or oxygen contents can give very different values."], "caution": "Some of these results are doubtful; see the notes after them.", "substrate": {"formula": "Sr3P2O8", "space_group": "R-3m", "lattice_lengths_A": [5.363, 5.363, 19.742], "face": "(0001)", "cells_in_the_ending": 1, "outer_planes_before_relaxing": "Sr, O₃ at 0.5 Å, P at 1.1 Å, SrO₂ at 2.5 Å", "on_the_relaxed_bare_face": "each element's outermost atom lies at a depth of 0.0 Å for Sr, 0.4 Å for O and 0.9 Å for P", "hse06_gap_eV": 7.53, "r2scan_rvv10_gap_without_spin_orbit_coupling_eV": 6.48, "spin_orbit_coupling_included": true, "bare_ionisation_energy_eV": 5.42, "bare_electron_affinity_eV": -2.12}, "film": {"formula": "SrCaSn", "space_group": "Pnma", "lattice_lengths_A": [8.417, 5.141, 9.607], "face": "(100)", "cells_in_the_ending": 1, "outer_planes_before_relaxing": "Sr, Ca at 1.1 Å, Sn₂ at 1.9 Å, Ca at 2.8 Å", "on_the_relaxed_bare_face": "each element's outermost atom lies at a depth of 0.0 Å for Sr, 0.7 Å for Ca and 1.2 Å for Sn", "note": "The lattice lengths are the unstrained crystal's, and the bare levels the strained film's.", "hse06_gap_eV": 0.62, "r2scan_rvv10_gap_without_spin_orbit_coupling_eV": 0.57, "spin_orbit_coupling_included": true, "bare_ionisation_energy_eV": 2.46, "bare_electron_affinity_eV": 1.84}, "fit": "1 cell of SrCaSn(100) on 2 of Sr₃P₂O₈(0001), with [010] along [1-210], in 49.8 Å² and 114 atoms; the film is strained by +4.3% and −3.3% in the plane and −0.1% along its normal", "values": {"valence_offset_eV": 4.88, "conduction_offset_eV": -2.03, "work_of_separation_J_per_m2": 1.04, "shortest_distance_across_A": 2.55, "interface_dipole_eV": 1.93, "alignment": "straddling (type I), with the lower conduction edge in SrCaSn and the higher valence edge in SrCaSn"}, "standard_errors": {}, "definitions": {"valence_offset_eV": "The film's valence edge less the substrate's.", "conduction_offset_eV": "The film's conduction edge less the substrate's.", "work_of_separation_J_per_m2": "The energy to part the interface into two relaxed slabs, with the film still strained.", "shortest_distance_across_A": "The shortest distance between an atom of the substrate and one of the film.", "interface_dipole_eV": "How far joining raises the film's levels against the substrate's, from where a common vacuum level puts them."}, "search": ["the learned potential PET-MAD, with D3's dispersion, relaxed 32 placings, and has a work of separation of 1.21 J/m² for this one", "Sr₃P₂O₈ ends, before relaxing and in one cell of its face, in Sr, O₃ at 0.5 Å, P at 1.1 Å, SrO₂ at 2.5 Å", "SrCaSn ends, before relaxing and in one cell of its face, in Sr, Ca at 1.1 Å, Sn₂ at 1.9 Å, Ca at 2.8 Å"], "other_endings": [], "bonding": "shortest distance across 2.55 Å (Sr–O, the film's atom first); contacts within 1.17 times their covalent radii and 0.7 Å of both atoms' shortest: Sr–O 6.0 per nm² at 2.55–2.69 Å, Ca–O 2.0 per nm² at 2.81 Å, Sn–Sr 4.0 per nm² at 3.27–3.49 Å", "structure": {"cell_A": [[5.363, 0.0, 0.0], [0.0, 9.289, 0.0], [0.0, 0.0, 57.6]], "symbols": "Sr O O O P O Sr O P O O O Sr Sr O O O P O Sr O P O O O Sr Sr O O O P O Sr O P O O O Sr Sr O O O P O Sr O P O O O Sr Sr O O O P O Sr O P O O O Sr Sr O O O P O Sr O P O O O Sr Sr Ca Sn Sn Ca Sr Sr Ca Sn Sn Ca Sr Sr Ca Sn Sn Ca Sr Sr Ca Sn Sn Ca Sr Sr Ca Sn Sn Ca Sr Sr Ca Sn Sn Ca Sr", "substrate_atoms": 78, "positions_from_the_learned_potential_A": [[0.0, 9.29, 6.86], [3.94, 2.27, 7.23], [1.43, 2.28, 7.23], [2.67, 0.1, 7.22], [2.68, 1.55, 7.76], [5.36, 9.28, 9.16], [0.0, 3.1, 9.17], [2.68, 1.54, 9.31], [5.36, 9.29, 10.7], [1.42, 3.92, 11.21], [3.94, 3.91, 11.21], [0.0, 1.46, 11.2], [2.68, 1.55, 11.73], [-0.0, 3.1, 13.28], [1.26, 0.73, 13.82], [4.11, 0.73, 13.82], [2.68, 3.19, 13.82], [2.68, 4.64, 14.35], [0.0, 3.1, 15.72], [2.68, 1.55, 15.8], [2.68, 4.64, 15.88], [0.0, 3.1, 17.25], [4.11, 2.37, 17.77], [1.26, 2.37, 17.77], [-0.0, 4.55, 17.77], [2.68, 4.64, 18.31], [2.68, 1.55, 19.86], [1.29, 3.82, 20.51], [4.13, 3.84, 20.42], [0.01, 1.64, 20.41], [0.01, 3.09, 20.95], [2.63, 1.37, 22.36], [0.06, 0.06, 22.39], [5.29, 3.04, 22.48], [2.69, 1.53, 23.88], [1.43, 0.87, 24.51], [3.94, 0.8, 24.44], [2.73, 3.0, 24.3], [0.09, 3.2, 24.82], [2.68, 4.64, 6.86], [1.26, 6.91, 7.23], [4.12, 6.93, 7.23], [5.35, 4.75, 7.22], [5.36, 6.19, 7.76], [2.68, 4.64, 9.16], [2.68, 7.75, 9.17], [5.36, 6.18, 9.31], [2.68, 4.64, 10.7], [4.1, 8.56, 11.21], [1.26, 8.56, 11.21], [2.68, 6.1, 11.2], [5.36, 6.19, 11.73], [2.68, 7.74, 13.28], [3.94, 5.37, 13.82], [1.42, 5.37, 13.82], [-0.0, 7.84, 13.82], [5.36, 9.29, 14.35], [2.68, 7.74, 15.72], [5.36, 6.19, 15.8], [5.36, 9.29, 15.88], [2.68, 7.74, 17.25], [1.42, 7.02, 17.77], [3.94, 7.02, 17.77], [2.68, 9.19, 17.77], [-0.0, 9.29, 18.31], [5.36, 6.19, 19.86], [3.93, 8.46, 20.49], [1.4, 8.46, 20.39], [2.66, 6.27, 20.39], [2.64, 7.72, 20.93], [5.12, 6.18, 22.43], [2.81, 4.69, 22.42], [2.53, 7.66, 22.46], [0.0, 6.22, 23.93], [4.22, 5.51, 24.71], [1.3, 5.51, 24.33], [0.04, 7.68, 24.47], [2.66, 7.65, 24.79], [2.55, 3.94, 50.74], [2.55, 7.77, 50.01], [5.24, 5.83, 49.51], [2.56, 1.27, 48.79], [5.24, 2.78, 48.27], [5.24, 8.53, 47.22], [2.56, 5.07, 46.86], [2.56, 1.47, 45.67], [5.24, 3.11, 45.06], [2.56, 7.75, 44.75], [5.24, 6.11, 44.07], [5.24, 0.44, 42.96], [2.56, 3.87, 42.65], [2.56, 7.48, 41.53], [5.24, 5.84, 40.85], [2.56, 1.2, 40.55], [5.24, 2.84, 39.87], [5.24, 8.51, 38.75], [2.56, 5.08, 38.45], [2.56, 1.46, 37.33], [5.24, 3.11, 36.65], [2.56, 7.75, 36.35], [5.24, 6.11, 35.66], [5.24, 0.44, 34.55], [2.56, 3.87, 34.24], [2.56, 7.48, 33.13], [5.24, 5.84, 32.44], [2.56, 1.2, 32.14], [5.24, 2.82, 31.49], [5.24, 8.49, 30.33], [2.53, 5.01, 30.03], [2.59, 1.52, 28.9], [5.27, 3.02, 28.35], [2.55, 7.71, 28.12], [5.09, 5.86, 27.19], [5.33, 0.14, 26.42]], "relaxed_positions_A": [[0.0, 9.29, 6.86], [3.94, 2.27, 7.23], [1.43, 2.28, 7.23], [2.67, 0.1, 7.22], [2.68, 1.55, 7.76], [5.36, 9.28, 9.16], [0.0, 3.1, 9.17], [2.68, 1.54, 9.31], [5.36, 9.29, 10.7], [1.42, 3.92, 11.21], [3.94, 3.91, 11.21], [0.0, 1.46, 11.2], [2.68, 1.55, 11.73], [0.0, 3.1, 13.28], [1.26, 0.73, 13.82], [4.11, 0.73, 13.82], [2.68, 3.19, 13.82], [2.68, 4.64, 14.35], [0.0, 3.1, 15.72], [2.68, 1.55, 15.8], [2.68, 4.64, 15.88], [0.0, 3.1, 17.25], [4.11, 2.37, 17.77], [1.26, 2.37, 17.77], [0.0, 4.55, 17.77], [2.68, 4.64, 18.31], [2.68, 1.55, 19.86], [1.28, 3.83, 20.47], [4.12, 3.83, 20.37], [0.01, 1.64, 20.38], [0.0, 3.09, 20.92], [2.64, 1.37, 22.32], [0.05, 0.06, 22.39], [5.28, 3.05, 22.45], [2.69, 1.53, 23.85], [1.43, 0.85, 24.46], [3.94, 0.8, 24.4], [2.71, 3.0, 24.26], [0.11, 3.21, 24.84], [2.68, 4.64, 6.86], [1.26, 6.91, 7.23], [4.12, 6.93, 7.23], [5.35, 4.75, 7.22], [5.36, 6.19, 7.76], [2.68, 4.64, 9.16], [2.68, 7.75, 9.17], [5.36, 6.18, 9.31], [2.68, 4.64, 10.7], [4.1, 8.56, 11.21], [1.26, 8.56, 11.21], [2.68, 6.1, 11.2], [5.36, 6.19, 11.73], [2.68, 7.74, 13.28], [3.94, 5.37, 13.82], [1.42, 5.37, 13.82], [0.0, 7.84, 13.82], [5.36, 9.29, 14.35], [2.68, 7.74, 15.72], [5.36, 6.19, 15.8], [5.36, 9.29, 15.88], [2.68, 7.74, 17.25], [1.42, 7.02, 17.77], [3.94, 7.02, 17.77], [2.68, 9.19, 17.77], [0.0, 9.29, 18.31], [5.36, 6.19, 19.86], [3.93, 8.46, 20.44], [1.4, 8.46, 20.35], [2.67, 6.28, 20.36], [2.65, 7.73, 20.9], [5.13, 6.2, 22.35], [2.83, 4.68, 22.42], [2.55, 7.67, 22.42], [0.0, 6.22, 23.87], [4.21, 5.5, 24.61], [1.3, 5.51, 24.26], [0.03, 7.67, 24.42], [2.66, 7.64, 24.78], [2.55, 3.96, 50.77], [2.55, 7.79, 50.04], [5.23, 5.85, 49.54], [2.56, 1.3, 48.82], [5.24, 2.8, 48.3], [5.24, 8.55, 47.25], [2.56, 5.1, 46.89], [2.56, 1.49, 45.7], [5.24, 3.13, 45.09], [2.56, 7.77, 44.78], [5.24, 6.13, 44.1], [5.24, 0.46, 42.99], [2.56, 3.89, 42.68], [2.56, 7.51, 41.56], [5.24, 5.86, 40.88], [2.56, 1.22, 40.58], [5.24, 2.86, 39.9], [5.24, 8.53, 38.78], [2.56, 5.1, 38.48], [2.56, 1.49, 37.36], [5.24, 3.13, 36.68], [2.56, 7.77, 36.38], [5.24, 6.13, 35.7], [5.24, 0.46, 34.58], [2.56, 3.89, 34.27], [2.56, 7.51, 33.16], [5.24, 5.86, 32.47], [2.56, 1.22, 32.18], [5.24, 2.85, 31.5], [5.24, 8.52, 30.4], [2.52, 5.03, 30.07], [2.58, 1.51, 28.92], [5.27, 2.99, 28.31], [2.53, 7.72, 28.05], [5.1, 5.87, 27.25], [5.31, 0.15, 26.45]], "largest_force_eV_per_A": 0.017}, "notes_on_the_results": {"warnings": ["The slab of Sr₃P₂O₈ carries a field, by which its levels are put 0.15 eV lower at the interface than in its middle. The values are less sure for that."]}, "run_times": ["structure search with the learned potential PET-MAD and D3 (114 atoms): 559 s on 16 vCPUs (AMD EPYC).", "r²SCAN+rVV10 potentials and edges of a bulk crystal in our DFT code, 2 runs (12 to 13 atoms): 6 to 11 s each on 16 vCPUs (AMD EPYC).", "HSE06 band edges of a bulk crystal in our DFT code, 2 runs (12 to 13 atoms): 11 to 14 s each on 16 vCPUs (AMD EPYC).", "r²SCAN+rVV10 relaxation of a slab in our DFT code (114 atoms): 833 s on 16 vCPUs (AMD EPYC).", "r²SCAN+rVV10 single point of a slab in our DFT code (114 atoms): 555 s on 16 vCPUs (Intel Xeon).", "r²SCAN+rVV10 relaxation of a slab in our DFT code, 2 runs (36 to 78 atoms): 22 to 75 s each on 16 vCPUs (AMD EPYC).", "r²SCAN+rVV10 single point of a slab in our DFT code, 2 runs (36 to 78 atoms): 22 to 26 s each on 16 vCPUs (AMD EPYC, Intel Xeon)."]}